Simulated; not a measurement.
{"reaction": "WOF4 + H2O2 → WO(OOH)F3 + HF", "what": "Protolysis in the gas: the OOH of H2O2 takes the place of F on W, and that leaves with its H.", "about": "One reaction of two uncharged molecules in the gas. The first is a precursor for atomic layer or chemical vapour deposition, a fragment of one or the product of its earlier exchanges, and the other a co-reactant, etchant, by-product or radical that it may meet. Such reactions run where doses overlap, and are only analogues of those on a surface. The reaction was listed by rule, so the same pair may react faster in another way, and its molecules may never have been made. Each is taken as a monomer, though some, such as BH3 and many of Al's, dimerise. Formulas show which atoms are joined, and no multiple bonds.", "method": {"program": "PySCF 2.15.1, in Gaussian basis sets with density fitting. Elements beyond Kr have scalar-relativistic core potentials, and lighter ones no relativity.", "search": "The learned potential OrbMol-v2 searched each molecule's shapes, conformers and spins. It sought the path from random guesses with the bonds half made, and by drawing the free molecules together, and followed each saddle down on both sides. Isomers of one complex are taken to interconvert freely.", "structures": "The lowest few forms of each molecule and the lowest path's saddles were relaxed in ωB97X-D3(BJ), in def2-TZVP with def2-SVP on C and H. So were that path's intermediates, and the reactants' complex and the deepest one where the potential binds them by over 34 kJ/mol, in one whole spin. That functional also gave the harmonic vibrations (by finite differences), the dipoles, the Mayer bond orders and the Hirshfeld charges, whose free atoms are spherical, spin-restricted Hartree–Fock ones.", "energies": "Single points on those structures in def2-TZVPD, with no counterpoise correction. ωB97M-V is the main method, and each molecule has the spin that is lowest in it. Open shells are unrestricted, and so is a singlet saddle, pair's complex or molecule with a partly filled d shell, where ωB97X-D3(BJ) finds that lower. Those states were tested for stability only in that functional, from which the others start. The d⁰ molecules of Cr, Ru and Os were tested too, unless a doubt says otherwise, but are taken as open shells only where all four functionals prefer that by 8 kJ/mol or more, since exact exchange favours it. Other singlet molecules are restricted and untested. r²SCAN has no exact exchange, and usually puts barriers too low. Spin–orbit coupling is left out, but for the levels of free O, OH and halogen atoms, which are from separate first-order PBE0 runs in our DFT code.", "CCSD(T)": "On restricted Hartree–Fock orbitals with a frozen core, in def2-TZVPP, plus MP2's change on going to def2-QZVPP. It isn't extrapolated to a complete basis. Transition metals' outer s and p shells, and the d shells of Ga to Br and In to I, are correlated in these valence bases with no counterpoise correction, which overbinds their saddles and complexes (by up to 26 kJ/mol, or 39%, in a few tests in MP2).", "thermal_terms": "Ideal gases at 1 bar, of rigid rotors with unscaled harmonic vibrations, each in one conformer. The entropy of modes under about 100 cm⁻¹ is damped by Grimme's formula. All the methods share these terms.", "rates": "Transition-state theory from the free reactants over each saddle, with Eckart's tunnelling. That is in series with their meeting, as hard spheres 5 Å across, and with the products' parting, by detailed balance with such a meeting (or for a single product, with its falling apart at kT/h). They're forward rates, in the limit of high pressure, with any complex in a steady state. An error of 10 kJ/mol changes one eightfold at 300 °C. The shared entropies' error can be tenfold too, and isn't in the spread."}, "known_errors": ["Against measurements on small molecules, ωB97M-V missed three of our five marks. Its reaction enthalpies are off by 7 kJ/mol on average (8%) in 27 cases with no transition metal, which passed, and by 20 (24%) in 14 with one, which missed. Its 16 rates of abstraction are off threefold on average, which passed. Its 12 other rates are off twentyfold, and their changes between like cases by 106%, which missed. The worst are its only two of transition metals: Ti(NMe2)4 with NH3 is ten million times too slow, for no known reason, and Fe(CO)4 with H2, which changes spin, 20,000 times too fast. Its 20 activation energies are off by 7 kJ/mol (42%), which missed. In that order CCSD(T), which lacks that Ti case, is off by 6%, 16%, elevenfold, eightfold and 21%. Four more cases have no calculated rate. Nearly all the rates are of silanes and germanes, and none is of Mo, W, Ru, Rh or Ir, nor of an exchange between centres, a silylation, an addition to an oxo or a transfer of O.", "In 47 random cases with a rate, most of them small, a separate search from other random starts gave one over ten times higher in 1 (2%), by 300,000 times, and over ten times lower in 2.", "DFT refines only the potential's lowest saddle for a stage, unless that fails. "], "molecules": {"WOF4": {"spin": "singlet", "reacting_bonds": ["W–F 1.85 Å, order 1.02"], "charges_e": ["W +1.01"], "dipole_D": 0.39, "symmetry_number": 4}, "H2O2": {"spin": "singlet", "reacting_bonds": ["H–O 0.97 Å, order 0.98"], "dipole_D": 1.85, "symmetry_number": 2}, "WO(OOH)F3": {"spin": "singlet", "reacting_bonds": ["W–O 1.92 Å, order 0.99; summed over that group's 2 donor atoms, 1.22"], "charges_e": ["W +0.91"], "dipole_D": 2.56, "symmetry_number": 1}, "HF": {"spin": "singlet", "reacting_bonds": ["H–F 0.93 Å, order 0.97"], "dipole_D": 1.9, "symmetry_number": 1}}, "reaction_enthalpy_at_298_K_kJ_mol": {"ωB97M-V": 12.9, "PW6B95-D3(BJ)": 11.3, "PBE0-D3(BJ)": 13.1, "r²SCAN-D4": 9.2, "CCSD(T)": 3.2, "range": "9.9 kJ/mol, 100% of their mean size", "signs": "agree"}, "of_which_zero_point_kJ_mol": -4.6, "reaction_entropy_at_298_K_J_mol_K": -15.0, "ωB97M-V_reaction_free_energy_at_1_bar_kJ_mol": {"100 °C": 18.6, "200 °C": 19.9, "300 °C": 21.0, "400 °C": 21.9}, "paths": [{"whole_spin": "singlet", "tries": 224, "path": "The lowest found. A lower one may exist.", "stages": [{"saddle_between": "the reactants' complex and the products' complex, by descents in DFT", "imaginary_mode_cm-1": "642i", "enthalpy_over_the_free_reactants_at_298_K_kJ_mol": {"ωB97M-V": 26.0, "PW6B95-D3(BJ)": 31.4, "PBE0-D3(BJ)": 26.9, "r²SCAN-D4": 15.8, "CCSD(T)": 24.3, "range": "15.6 kJ/mol, 63% of their mean size", "signs": "agree"}, "of_which_zero_point_kJ_mol": -4.2, "entropy_at_298_K_J_mol_K": -158.8, "parting": ["W–F 2.20 Å, order 0.40", "H–O 1.21 Å, order 0.48"], "forming": ["W–O 2.10 Å, order 0.60; summed over that group's 2 donor atoms, 0.65", "H–F 1.17 Å, order 0.47"], "charge_on_the_first_reactants_atoms_e": -0.09, "structure_Å": "W 0.00 0.00 0.00; F 1.33 0.77 1.01; F 0.03 1.56 -1.56; F 1.21 -0.74 -1.18; F -1.29 1.15 0.67; O -0.42 -1.39 0.83; O -1.21 -1.29 -2.39; H -2.12 -1.64 -2.41; O -1.39 -0.15 -1.56; H -0.78 0.82 -1.95"}], "lowest_complexes_found": [{"what": "the reactants' complex", "enthalpy_over_the_free_reactants_at_298_K_kJ_mol": {"ωB97M-V": -68.6, "PW6B95-D3(BJ)": -62.8, "PBE0-D3(BJ)": -61.3, "r²SCAN-D4": -67.9, "range": "7.3 kJ/mol, 11% of their mean size", "signs": "agree"}, "entropy_at_298_K_J_mol_K": -149.0, "parting": ["W–F 1.89 Å, order 0.90", "H–O 0.98 Å, order 0.95"], "forming": ["W–O 2.42 Å, order 0.23; summed over that group's 2 donor atoms, 0.26", "H–F 1.97 Å, order 0.03"], "charge_on_the_first_reactants_atoms_e": -0.16}]}], "rates": {"°C": [100, 200, 300, 400], "log10_rate_constant_cm3_per_molecule_and_s": {"ωB97M-V": [-18.2, -17.3, -16.7, -16.2], "PW6B95-D3(BJ)": [-19.0, -17.9, -17.2, -16.6], "PBE0-D3(BJ)": [-18.4, -17.4, -16.8, -16.3], "r²SCAN-D4": [-16.8, -16.2, -15.7, -15.4], "CCSD(T)": [-18.0, -17.1, -16.5, -16.1], "range": [2.2, 1.7, 1.5, 1.2]}, "ωB97M-V_log10_chance_per_collision": [-8.8, -8.0, -7.4, -6.9], "ωB97M-V_limited_at_300_°C_by": "a saddle", "ωB97M-V_tunnelling_factor_at_the_highest_saddle": [1.3, 1.2, 1.1, 1.1]}, "run_times": ["search over shapes, conformers and spins, with the learned potential OrbMol-v2, 4 runs (2 to 8 atoms): 12 to 27 s each on 4 vCPUs (AMD EPYC).", "ωB97X-D3(BJ) relaxations and vibrations, and single points in four functionals, in PySCF, 2 runs (6 to 8 atoms): 185 to 515 s each on 8 vCPUs (AMD EPYC).", "ωB97X-D3(BJ) relaxations and vibrations, and single points in four functionals, in PySCF, 2 runs (2 to 4 atoms): 10 to 23 s each on 4 vCPUs (AMD EPYC).", "search for a reaction's path, with the learned potential OrbMol-v2, 2 runs (10 atoms): 260 to 535 s each on 16 vCPUs (AMD EPYC).", "ωB97X-D3(BJ) saddle search and vibrations, and single points in four functionals, in PySCF (10 atoms): 1,617 s on 8 vCPUs (AMD EPYC).", "ωB97X-D3(BJ) relaxation of a complex, its vibrations, and single points in four functionals, in PySCF (10 atoms): 696 s on 8 vCPUs (AMD EPYC).", "CCSD(T) in a triple-zeta basis, and MP2 in that and a quadruple-zeta one, in PySCF, 2 runs (8 to 10 atoms): 821 to 1,670 s each on 16 vCPUs (AMD EPYC).", "CCSD(T) in a triple-zeta basis, and MP2 in that and a quadruple-zeta one, in PySCF (6 atoms): 486 s on 8 vCPUs (AMD EPYC).", "CCSD(T) in a triple-zeta basis, and MP2 in that and a quadruple-zeta one, in PySCF, 2 runs (2 to 4 atoms): 4 to 10 s each on 4 vCPUs (AMD EPYC)."]}